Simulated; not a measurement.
{"series": "Wet etching by H₂O₂ with F⁻, as an oxidant, with 3 further water molecules: Si–H, with SiH₃ or OSiH₃ on the centre", "what_changes": "the number of OSiH₃ groups on the centre", "about": "These values are gathered from the members' own records, and the series may have further members that aren't given here. A pair of members is compared in the methods that have both. The methods disagree on it if two put it in opposite orders, each by more than any stated margin, and it's otherwise too close to tell if one is within that margin. Signs are counted likewise. A percentage is null where the mean size is within the margin. Agreement between methods doesn't show that they're right.", "quantities": [{"quantity": "the free-energy barrier at 25 °C, in kJ/mol, as the largest rise from the separate reactants, their complex or an intermediate", "methods_and_checks": ["Each cluster is a free molecule, whose name gives the bond that breaks after a dash, or as atoms 1 and 2 of its SMILES, and one step's rate isn't a film's etch rate. The functionals' values are def2-TZVPD single points by PySCF 2.15.1, in SMD water unless another continuum is named, on B3LYP-D4's structures, which a learned potential proposed, and with B3LYP-D4's vibrations. Any CCSD(T) is Psi4 1.11's DLPNO, with MP2's correction to the basis limit and ωB97M-V's solvation. The separate reactants are the cluster alone, and the etchant with its waters, each at 1 mol/L but for water, which is pure. Every method's barrier is along the path whose top is the lowest found by ωB97M-V, though it may start from a minimum beside that path, and every method's highest free energy is on that same path, which needn't be the lowest by the other methods. These calculations missed their check against measurements. ωB97M-V's barriers are 13 kJ/mol (17%) off on average for molecules in water, and order 49 of 53 clearly different pairs rightly, but its differences are about as far off as the measured ones are large. Against films' etch rates it's 27 kJ/mol (30%) off for Si, Ge and their compounds, and 44 (54%) too low for metals' oxides. It orders only 24 of 35 clear pairs of films rightly, and wrongly makes nitride faster than silica in dilute HF, and Ge slower than Si in H₂O₂.", "In our oxidations by peroxides, ωB97M-V is on average 14 kJ/mol (about 12% of the barrier) above CCSD(T) at 100 highest saddles whose O–O is over 1.7 Å, by up to 49, but on average level with it at 292 shorter ones. So a barrier with a long O–O is probably too high, and its choice between two mechanisms with unlike O–O lengths is unreliable.", "The products' complex is the lowest oxidised form that was found, which may lie further steps beyond the last saddle.", "The etchant's parts start together, and the cost of bringing them together from a dilute bath is left out."], "members": [{"member": "Si(SiH₃)₃–H", "note": "Oxidation in several steps. Its zero leaves out the coming together of F⁻ and H₂O₂ from a dilute bath, whose free energy is −6 kJ/mol by ωB97M-V at 1 mol/L, from three waters round each.", "ωB97M-V": 144.3, "PBE0-D3(BJ)": 129.0, "r²SCAN-D4": 97.1, "LC-ωPBE-D3(BJ)": 171.6, "ωB97M-V in C-PCM": 139.8}, {"member": "Si(OSiH₃)(SiH₃)₂–H", "note": "Oxidation in several steps. Its zero leaves out the coming together of F⁻ and H₂O₂ from a dilute bath, whose free energy is −6 kJ/mol by ωB97M-V at 1 mol/L, from three waters round each.", "ωB97M-V": 115.6, "PBE0-D3(BJ)": 97.9, "r²SCAN-D4": 61.7, "LC-ωPBE-D3(BJ)": 139.7, "ωB97M-V in C-PCM": 103.1}, {"member": "Si(OSiH₃)₂(SiH₃)–H", "note": "Oxidation in several steps. Its zero leaves out the coming together of F⁻ and H₂O₂ from a dilute bath, whose free energy is −6 kJ/mol by ωB97M-V at 1 mol/L, from three waters round each.", "ωB97M-V": 106.1, "PBE0-D3(BJ)": 90.9, "r²SCAN-D4": 56.2, "LC-ωPBE-D3(BJ)": 128.3, "ωB97M-V in C-PCM": 95.4}, {"member": "Si(OSiH₃)₃–H", "note": "Oxidation in several steps. Its zero leaves out the coming together of F⁻ and H₂O₂ from a dilute bath, whose free energy is −6 kJ/mol by ωB97M-V at 1 mol/L, from three waters round each.", "ωB97M-V": 130.9, "PBE0-D3(BJ)": 104.0, "r²SCAN-D4": 64.0, "LC-ωPBE-D3(BJ)": 151.7, "ωB97M-V in C-PCM": 121.6}], "agreement": {"margin": 4.0, "all methods": {"on_each_member's_sign": {"agree": 4, "disagree": 0}, "on_each_pair's_order": {"agree": 5, "disagree": 0, "too_close_to_tell": 1}}, "PBE0-D3(BJ) against ωB97M-V": {"on_each_member's_sign": {"agree": 4, "disagree": 0}, "on_each_pair's_order": {"agree": 6, "disagree": 0}, "mean_difference": -18.8, "mean_absolute_difference_as_percent_of_the_mean_size": 15.1, "mean_absolute_difference_in_changes_between_members_as_percent_of_their_mean_size": 28.9}, "r²SCAN-D4 against ωB97M-V": {"on_each_member's_sign": {"agree": 4, "disagree": 0}, "on_each_pair's_order": {"agree": 5, "disagree": 0, "too_close_to_tell": 1}, "mean_difference": -54.5, "mean_absolute_difference_as_percent_of_the_mean_size": 43.9, "mean_absolute_difference_in_changes_between_members_as_percent_of_their_mean_size": 48.6}, "LC-ωPBE-D3(BJ) against ωB97M-V": {"on_each_member's_sign": {"agree": 4, "disagree": 0}, "on_each_pair's_order": {"agree": 6, "disagree": 0}, "mean_difference": 23.6, "mean_absolute_difference_as_percent_of_the_mean_size": 19.0, "mean_absolute_difference_in_changes_between_members_as_percent_of_their_mean_size": 16.5}, "ωB97M-V in C-PCM against ωB97M-V": {"on_each_member's_sign": {"agree": 4, "disagree": 0}, "on_each_pair's_order": {"agree": 6, "disagree": 0}, "mean_difference": -9.25, "mean_absolute_difference_as_percent_of_the_mean_size": 7.4, "mean_absolute_difference_in_changes_between_members_as_percent_of_their_mean_size": 19.6}}}, {"quantity": "the path's highest free energy above the separate reactants at 25 °C, in kJ/mol", "methods_and_checks": ["Each cluster is a free molecule, whose name gives the bond that breaks after a dash, or as atoms 1 and 2 of its SMILES, and one step's rate isn't a film's etch rate. The functionals' values are def2-TZVPD single points by PySCF 2.15.1, in SMD water unless another continuum is named, on B3LYP-D4's structures, which a learned potential proposed, and with B3LYP-D4's vibrations. Any CCSD(T) is Psi4 1.11's DLPNO, with MP2's correction to the basis limit and ωB97M-V's solvation. The separate reactants are the cluster alone, and the etchant with its waters, each at 1 mol/L but for water, which is pure. Every method's barrier is along the path whose top is the lowest found by ωB97M-V, though it may start from a minimum beside that path, and every method's highest free energy is on that same path, which needn't be the lowest by the other methods. These calculations missed their check against measurements. ωB97M-V's barriers are 13 kJ/mol (17%) off on average for molecules in water, and order 49 of 53 clearly different pairs rightly, but its differences are about as far off as the measured ones are large. Against films' etch rates it's 27 kJ/mol (30%) off for Si, Ge and their compounds, and 44 (54%) too low for metals' oxides. It orders only 24 of 35 clear pairs of films rightly, and wrongly makes nitride faster than silica in dilute HF, and Ge slower than Si in H₂O₂.", "In our oxidations by peroxides, ωB97M-V is on average 14 kJ/mol (about 12% of the barrier) above CCSD(T) at 100 highest saddles whose O–O is over 1.7 Å, by up to 49, but on average level with it at 292 shorter ones. So a barrier with a long O–O is probably too high, and its choice between two mechanisms with unlike O–O lengths is unreliable.", "The products' complex is the lowest oxidised form that was found, which may lie further steps beyond the last saddle.", "The etchant's parts start together, and the cost of bringing them together from a dilute bath is left out."], "members": [{"member": "Si(SiH₃)₃–H", "ωB97M-V": 144.3, "PBE0-D3(BJ)": 129.0, "r²SCAN-D4": 97.1, "LC-ωPBE-D3(BJ)": 171.6, "ωB97M-V in C-PCM": 139.8}, {"member": "Si(OSiH₃)(SiH₃)₂–H", "ωB97M-V": 115.6, "PBE0-D3(BJ)": 97.9, "r²SCAN-D4": 61.7, "LC-ωPBE-D3(BJ)": 139.7, "ωB97M-V in C-PCM": 103.1}, {"member": "Si(OSiH₃)₂(SiH₃)–H", "ωB97M-V": 106.1, "PBE0-D3(BJ)": 90.9, "r²SCAN-D4": 56.2, "LC-ωPBE-D3(BJ)": 128.3, "ωB97M-V in C-PCM": 95.4}, {"member": "Si(OSiH₃)₃–H", "ωB97M-V": 130.9, "PBE0-D3(BJ)": 104.0, "r²SCAN-D4": 64.0, "LC-ωPBE-D3(BJ)": 151.7, "ωB97M-V in C-PCM": 121.6}], "agreement": {"margin": 4.0, "all methods": {"on_each_member's_sign": {"agree": 4, "disagree": 0}, "on_each_pair's_order": {"agree": 5, "disagree": 0, "too_close_to_tell": 1}}, "PBE0-D3(BJ) against ωB97M-V": {"on_each_member's_sign": {"agree": 4, "disagree": 0}, "on_each_pair's_order": {"agree": 6, "disagree": 0}, "mean_difference": -18.8, "mean_absolute_difference_as_percent_of_the_mean_size": 15.1, "mean_absolute_difference_in_changes_between_members_as_percent_of_their_mean_size": 28.9}, "r²SCAN-D4 against ωB97M-V": {"on_each_member's_sign": {"agree": 4, "disagree": 0}, "on_each_pair's_order": {"agree": 5, "disagree": 0, "too_close_to_tell": 1}, "mean_difference": -54.5, "mean_absolute_difference_as_percent_of_the_mean_size": 43.9, "mean_absolute_difference_in_changes_between_members_as_percent_of_their_mean_size": 48.6}, "LC-ωPBE-D3(BJ) against ωB97M-V": {"on_each_member's_sign": {"agree": 4, "disagree": 0}, "on_each_pair's_order": {"agree": 6, "disagree": 0}, "mean_difference": 23.6, "mean_absolute_difference_as_percent_of_the_mean_size": 19.0, "mean_absolute_difference_in_changes_between_members_as_percent_of_their_mean_size": 16.5}, "ωB97M-V in C-PCM against ωB97M-V": {"on_each_member's_sign": {"agree": 4, "disagree": 0}, "on_each_pair's_order": {"agree": 6, "disagree": 0}, "mean_difference": -9.25, "mean_absolute_difference_as_percent_of_the_mean_size": 7.4, "mean_absolute_difference_in_changes_between_members_as_percent_of_their_mean_size": 19.6}}}]}